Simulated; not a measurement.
{"formula": "Cu3ScTe3", "space_group": "R-3", "property": "elastic stiffness", "method": {"name": "r²SCAN, from the stresses under strains of about 1% with the atoms relaxed, at 0 K", "program": "dft", "known_error": "In our tests of r²SCAN on semiconductors and insulators without moments, the bulk modulus was typically 6% from the measured one (167 crystals), and the shear modulus 4%, mostly too high (57)."}, "notes": ["The constants are the independent ones, in Voigt's notation, with x along a and y in the plane of a and b.", "The first three moduli are a polycrystal's, as Hill's means of Reuss's and Voigt's bounds, and they give the sound speeds and the Debye temperature. The hydrostatic bulk modulus is a single crystal's, in the limit of zero pressure. The minimum conductivity is Cahill's estimate of what vibrations alone would carry in the same solid fully disordered, at high temperature, and isn't the crystal's.", "An elastically stable crystal can still have unstable vibrations.", "The values leave out spin–orbit coupling.", "The remaining notes are on the crystal's structure and ground state.", "r²SCAN puts Cu's and Ag's filled d levels too high, so such a compound's gap is typically 0.6 to 1.1 eV too narrow, and can close.", "With spin–orbit coupling a gap in r²SCAN is usually too narrow, so it needn't be nearer the real one than the gap without."], "values": {"bulk_modulus_GPa": 51.5, "shear_modulus_GPa": 23.3, "young_modulus_GPa": 60.8, "poisson_ratio": 0.3, "elastically_stable": true, "elastic_constants_GPa": {"C11": 92.8, "C12": 33.6, "C13": 28.2, "C33": 97.3, "C44": 15.8, "C14": 2.9, "C15": -3.5}, "density_g_per_cm3": 6.5, "hydrostatic_bulk_modulus_GPa": 51.5, "bulk_modulus_bounds_GPa": [51.5, 51.5], "shear_modulus_bounds_GPa": [21.6, 25.1], "universal_anisotropy_index": 0.82, "bulk_over_shear_modulus": 2.21, "young_moduli_along_x_y_z_GPa": [74.7, 74.7, 84.7], "linear_compressibilities_along_x_y_z_per_TPa": [6.45, 6.45, 6.54], "longitudinal_sound_speed_km_per_s": 3.56, "transverse_sound_speed_km_per_s": 1.89, "mean_sound_speed_km_per_s": 2.12, "debye_temperature_K": 223, "minimum_lattice_thermal_conductivity_W_per_m_K": 0.51}, "structure": {"cell": {"a": 7.267, "c": 20.733}, "sites": [["Sc", "6c", 0, 0, 0.1587], ["Cu", "18f", 0.0251, 0.3668, 0.6296], ["Te", "18f", 0.0103, 0.329, 0.4213]], "relaxed_in": "r²SCAN", "starting_structure": "a guess, made by putting other elements into a known structure and scaling its cell"}, "ground_state": {"method": "r²SCAN", "program": "dft", "energy_above_hull_meV_per_atom": 48, "magnetic_order": "none"}, "run_times": {"this_property": ["r²SCAN relaxation in a fixed cell for the elastic constants, 5 runs (14 atoms, 196 k-points): from 11 s (3 steps) to 2.1 min (5 steps) on 16 vCPUs, summing to 5.4 min.", "r²SCAN single point for the elastic constants (14 atoms, 196 k-points): 5 s on 16 vCPUs (AMD EPYC).", "Together these used 87 vCPU-minutes."]}}